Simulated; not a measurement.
{"formula": "Rh2Zn5", "space_group": "Pbam", "property": "Bader charges", "method": {"name": "r²SCAN, with Bader's analysis of the density", "program": "our DFT code", "known_error": "In our tests on over 100 crystals, our DFT code's and VASP's mean charges of an element differed by 0.01 e in the median, and by about 0.3 e at most, in perchlorates, where our DFT code's match a calculation with all the electrons."}, "notes": ["A Bader charge is not an oxidation state: in a salt it's usually smaller, and in an alloy it also counts how the atoms share the space.", "Our own script averages the atoms' charges, and gives any maximum of the density on a bond between two like atoms of a non-metal or metalloid to those atoms.", "Electrons between the atoms, as in an electride, count as an atom's unless the density has a maximum there."], "structure": {"cell": {"a": 5.126, "b": 9.805, "c": 4.043}, "sites": [["Rh", "4g", 0.1398, 0.1451, 0], ["Zn", "2b", 0, 0, 0.5], ["Zn", "4g", 0.1529, 0.4037, 0], ["Zn", "4h", 0.1028, 0.731, 0.5]], "relaxed_in": "r²SCAN", "starting_structure": "a guess, made by putting other elements into another crystal's structure, and relaxing or resizing it with learned potentials"}, "values": {"mean_charges_e": {"Rh": -0.71, "Zn": 0.28}, "mean_basin_volumes_Å3": {"Rh": 17.6, "Zn": 13.3}}, "ground_state": {"method": "r²SCAN", "program": "our DFT code", "energy_above_hull_meV_per_atom": 0, "magnetic_order": "none"}, "run_times": {"this_property": ["Our DFT code, r²SCAN single point with Bader charges (14 atoms, 448 k-points): 20 s on 16 vCPUs (AMD EPYC)."]}}